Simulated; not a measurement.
{"series": "Paramagnetic pairs with a vacancy of In in bixbyite In₂O₃, at the charge +1", "what_changes": "its partner (a small v is a vacancy)", "about": "These values are gathered from the members' own records, and the series may have further members that aren't given here. A pair of members is compared in the methods that have both. The methods disagree on it if two put it in opposite orders, each by more than any stated margin, and it's otherwise too close to tell if one is within that margin. Signs are counted likewise. A percentage is null where the mean size is within the margin. Agreement between methods doesn't show that they're right.", "quantities": [{"quantity": "the principal hyperfine coupling of ¹¹⁵In, for the shell and along the axis where it's largest in HSE06, in MHz", "methods_and_checks": ["These are calculated by DFT in VASP, in HSE06, a dielectric-dependent PBE0, r²SCAN and PBEsol, all at HSE06's static structure, with no spin–orbit coupling. Even in the hybrids, a small isotropic part can be off by tens of per cent or more for that reason, as each record's tests on radicals show. Each cell has one k-point. For the same spin density a coupling goes as 1/S. Against measured couplings, HSE06's median error in size was 7% for nuclei other than transition-metal guests' own, which passed our check, and 39% for those, which missed it: d³ and d⁵ ions were too small, and the d⁷ and d⁸ ions of Co, Ni and Cu too large."], "members": [{"member": "Mo_In, S = 1/2", "note": "on site 1 of In's 2 kinds (6 O at a mean 2.18 Å in the crystal) and site 2 of In's 2 kinds (6 O at a mean 2.19 Å in the crystal); never the lowest charge", "HSE06": -150.0, "DD-PBE0": -150.0, "r²SCAN": -172.0, "PBEsol": -142.0}, {"member": "N_O, S = 1/2", "note": "on site 2 of In's 2 kinds (6 O at a mean 2.19 Å in the crystal); never the lowest charge. In PBEsol this coupling differs between the one k-point and a mesh by 37% of the larger.", "HSE06": 163.0, "DD-PBE0": 166.0, "r²SCAN": 201.0, "PBEsol": 133.0}, {"member": "W_In, S = 1/2", "note": "on site 1 of In's 2 kinds (6 O at a mean 2.18 Å in the crystal) and site 2 of In's 2 kinds (6 O at a mean 2.19 Å in the crystal); never the lowest charge", "HSE06": -150.0, "DD-PBE0": -150.0, "r²SCAN": -172.0, "PBEsol": -142.0}], "agreement": {"margin": 1.0, "all methods": {"on_each_member's_sign": {"agree": 3, "disagree": 0}, "on_each_pair's_order": {"agree": 2, "disagree": 0, "too_close_to_tell": 1}}, "DD-PBE0 against HSE06": {"on_each_member's_sign": {"agree": 3, "disagree": 0}, "on_each_pair's_order": {"agree": 2, "disagree": 0, "too_close_to_tell": 1}, "mean_difference": 1.0, "mean_absolute_difference_as_percent_of_the_mean_size": 0.6, "mean_absolute_difference_in_changes_between_members_as_percent_of_their_mean_size": 1.0}, "r²SCAN against HSE06": {"on_each_member's_sign": {"agree": 3, "disagree": 0}, "on_each_pair's_order": {"agree": 2, "disagree": 0, "too_close_to_tell": 1}, "mean_difference": -2.0, "mean_absolute_difference_as_percent_of_the_mean_size": 17.7, "mean_absolute_difference_in_changes_between_members_as_percent_of_their_mean_size": 19.2}, "PBEsol against HSE06": {"on_each_member's_sign": {"agree": 3, "disagree": 0}, "on_each_pair's_order": {"agree": 2, "disagree": 0, "too_close_to_tell": 1}, "mean_difference": -4.67, "mean_absolute_difference_as_percent_of_the_mean_size": 9.9, "mean_absolute_difference_in_changes_between_members_as_percent_of_their_mean_size": 12.1}}}, {"quantity": "the principal hyperfine coupling of ¹⁷O, for the shell and along the axis where it's largest in HSE06, in MHz", "methods_and_checks": ["These are calculated by DFT in VASP, in HSE06, a dielectric-dependent PBE0, r²SCAN and PBEsol, all at HSE06's static structure, with no spin–orbit coupling. Even in the hybrids, a small isotropic part can be off by tens of per cent or more for that reason, as each record's tests on radicals show. Each cell has one k-point. For the same spin density a coupling goes as 1/S. Against measured couplings, HSE06's median error in size was 7% for nuclei other than transition-metal guests' own, which passed our check, and 39% for those, which missed it: d³ and d⁵ ions were too small, and the d⁷ and d⁸ ions of Co, Ni and Cu too large."], "members": [{"member": "Mo_In, S = 1/2", "note": "on site 1 of In's 2 kinds (6 O at a mean 2.18 Å in the crystal) and site 2 of In's 2 kinds (6 O at a mean 2.19 Å in the crystal); never the lowest charge", "HSE06": -302.0, "DD-PBE0": -300.0, "r²SCAN": -324.0, "PBEsol": -200.0}, {"member": "N_O, S = 1/2", "note": "on site 2 of In's 2 kinds (6 O at a mean 2.19 Å in the crystal); never the lowest charge", "HSE06": -57.1, "DD-PBE0": -56.4, "r²SCAN": -65.7}, {"member": "W_In, S = 1/2", "note": "on site 1 of In's 2 kinds (6 O at a mean 2.18 Å in the crystal) and site 2 of In's 2 kinds (6 O at a mean 2.19 Å in the crystal); never the lowest charge", "HSE06": -302.0, "DD-PBE0": -300.0, "r²SCAN": -324.0, "PBEsol": -200.0}]}]}